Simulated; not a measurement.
{"series": "Single impacts of Xe at 25 eV on Si(100)-(2×1), with one F on each dimer atom, along the normal", "what_changes": "the aim", "about": "These values are gathered from the members' own records, and the series may have further members that aren't given here. A pair of members is compared in the methods that have both. The methods disagree on it if two put it in opposite orders, each by more than any stated margin, and it's otherwise too close to tell if one is within that margin. Signs are counted likewise. A percentage is null where the mean size is within the margin. Agreement between methods doesn't show that they're right.", "quantities": [{"quantity": "the share of its energy that the projectile takes away, in %", "methods_and_checks": ["Each value is from one trajectory of a neutral atom into a slab at rest, by Born–Oppenheimer dynamics in VASP in the functional that is named. It hasn't been checked against measurements. The periodic cells are small, which can change what leaves and the damage. Such cells were tested against much larger ones with Ar, on a learned potential. Where either cell lost an atom off its top, both lost as many in about 70%. The counts of broken bonds differed by 28% of their mean. Bonds are judged by distance."], "members": [{"member": "a point 0.1 Å from the highest Si atom", "note": "In r²SCAN: The Xe is reflected, and keeps 2.38 eV (9.5% of its energy). Nothing else leaves within 548 fs. Once relaxed, atoms of the slab that have moved by over 1 Å: 4 Si and 2 F (the deepest began 4.0 Å beneath the host's top). The furthest move is 7.63 Å. Bonds between its remaining atoms that are broken: 4 Si–Si and 1 Si–F. New ones: 3 Si–Si and 1 Si–F (1.64 to 2.66 Å).", "r²SCAN": 9.5}, {"member": "point 1 of an evenly scattered sequence", "note": "In r²SCAN: The Xe is still trapped at the end, and once relaxed lies 2.4 Å beneath the host's top, 2.67 Å from the nearest Si. Nothing leaves within 702 fs. Once relaxed, atoms of the slab that have moved by over 1 Å: 4 Si (the deepest began 3.8 Å beneath the host's top), of which 1 took a like atom's place. The furthest move is 2.09 Å. Bonds between its remaining atoms that are broken: 5 Si–Si. New ones: 8 Si–Si (2.34 to 2.59 Å). Its own record lists a doubt.", "r²SCAN": 0.0}]}, {"quantity": "the projectile's greatest depth beneath the host's highest atom, in Å", "methods_and_checks": ["Each value is from one trajectory of a neutral atom into a slab at rest, by Born–Oppenheimer dynamics in VASP in the functional that is named. It hasn't been checked against measurements."], "members": [{"member": "a point 0.1 Å from the highest Si atom", "r²SCAN": 0.42}, {"member": "point 1 of an evenly scattered sequence", "note": "Its own record lists a doubt.", "r²SCAN": 3.51}]}, {"quantity": "the greatest kinetic energy of any of the slab's atoms, in eV", "methods_and_checks": ["Each value is from one trajectory of a neutral atom into a slab at rest, by Born–Oppenheimer dynamics in VASP in the functional that is named. It hasn't been checked against measurements."], "members": [{"member": "a point 0.1 Å from the highest Si atom", "r²SCAN": 8.25}, {"member": "point 1 of an evenly scattered sequence", "note": "Its own record lists a doubt.", "r²SCAN": 1.48}]}, {"quantity": "the potential energy at the step with the greatest force on the projectile, in eV", "methods_and_checks": ["Single points in VASP on structures from one r²SCAN trajectory for each member, counted from the slab at rest and the projectile far away. All the methods share those structures, and what an impact leaves is partly chance, so their agreement doesn't make a jump between members a trend. No such energy has been checked against a measurement."], "members": [{"member": "a point 0.1 Å from the highest Si atom", "r²SCAN": 4.33, "r²SCAN+rVV10": 4.18, "PBEsol": 4.02, "RPBE": 4.68}, {"member": "point 1 of an evenly scattered sequence", "note": "Its own record lists a doubt.", "r²SCAN": 10.46, "r²SCAN+rVV10": 10.11, "PBEsol": 9.07, "RPBE": 10.92}], "agreement": {"margin": 0.2, "all methods": {"on_each_member's_sign": {"agree": 2, "disagree": 0}, "on_each_pair's_order": {"agree": 1, "disagree": 0}}, "r²SCAN+rVV10 against r²SCAN": {"on_each_member's_sign": {"agree": 2, "disagree": 0}, "on_each_pair's_order": {"agree": 1, "disagree": 0}, "mean_difference": -0.25, "mean_absolute_difference_as_percent_of_the_mean_size": 3.4, "mean_absolute_difference_in_changes_between_members_as_percent_of_their_mean_size": 3.3}, "PBEsol against r²SCAN": {"on_each_member's_sign": {"agree": 2, "disagree": 0}, "on_each_pair's_order": {"agree": 1, "disagree": 0}, "mean_difference": -0.85, "mean_absolute_difference_as_percent_of_the_mean_size": 11.5, "mean_absolute_difference_in_changes_between_members_as_percent_of_their_mean_size": 17.6}, "RPBE against r²SCAN": {"on_each_member's_sign": {"agree": 2, "disagree": 0}, "on_each_pair's_order": {"agree": 1, "disagree": 0}, "mean_difference": 0.405, "mean_absolute_difference_as_percent_of_the_mean_size": 5.5, "mean_absolute_difference_in_changes_between_members_as_percent_of_their_mean_size": 1.8}}}, {"quantity": "the lasting energy of the relaxed slab and of all that left it, in eV", "methods_and_checks": ["Single points in VASP on structures from one r²SCAN trajectory for each member, counted from the slab at rest and the projectile far away. All the methods share those structures, and what an impact leaves is partly chance, so their agreement doesn't make a jump between members a trend. No such energy has been checked against a measurement. The periodic cells are small, which can change what leaves and the damage. Such cells were tested against much larger ones with Ar, on a learned potential. Where either cell lost an atom off its top, both lost as many in about 70%. The counts of broken bonds differed by 28% of their mean. Bonds are judged by distance."], "members": [{"member": "a point 0.1 Å from the highest Si atom", "note": "One k-point couples the damage to its periodic images, so each method's value includes +0.43 eV, by which a shifted 2×2 mesh changes r²SCAN's on the same structures.", "r²SCAN": 6.74, "r²SCAN+rVV10": 6.67, "PBEsol": 5.84, "RPBE": 6.14}, {"member": "point 1 of an evenly scattered sequence", "note": "One k-point couples the damage to its periodic images, so each method's value includes +0.49 eV, by which a shifted 2×2 mesh changes r²SCAN's on the same structures. Its own record lists a doubt.", "r²SCAN": 10.96, "r²SCAN+rVV10": 10.63, "PBEsol": 9.18, "RPBE": 10.35}], "agreement": {"margin": 0.3, "all methods": {"on_each_member's_sign": {"agree": 2, "disagree": 0}, "on_each_pair's_order": {"agree": 1, "disagree": 0}}, "r²SCAN+rVV10 against r²SCAN": {"on_each_member's_sign": {"agree": 2, "disagree": 0}, "on_each_pair's_order": {"agree": 1, "disagree": 0}, "mean_difference": -0.2, "mean_absolute_difference_as_percent_of_the_mean_size": 2.3, "mean_absolute_difference_in_changes_between_members_as_percent_of_their_mean_size": 6.2}, "PBEsol against r²SCAN": {"on_each_member's_sign": {"agree": 2, "disagree": 0}, "on_each_pair's_order": {"agree": 1, "disagree": 0}, "mean_difference": -1.34, "mean_absolute_difference_as_percent_of_the_mean_size": 15.1, "mean_absolute_difference_in_changes_between_members_as_percent_of_their_mean_size": 20.9}, "RPBE against r²SCAN": {"on_each_member's_sign": {"agree": 2, "disagree": 0}, "on_each_pair's_order": {"agree": 1, "disagree": 0}, "mean_difference": -0.605, "mean_absolute_difference_as_percent_of_the_mean_size": 6.8, "mean_absolute_difference_in_changes_between_members_as_percent_of_their_mean_size": 0.2}}}]}